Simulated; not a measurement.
{"title": "Ordered monolayers of R–SH (R = dodecyl) on bare MgO(100)", "method": "Plane-wave PAW DFT in VASP 6.6.1, at 0 K with no vibrations. rev-vdW-DF2 relaxed the structures, and r²SCAN+rVV10, optB88-vdW and BEEF-vdW are single points on those. The three vdW-DFs use VASP's recommended PAW datasets at 500 eV, and r²SCAN+rVV10 harder ones at 600 eV. The single points have real-space projectors, a dipole correction and on a metal a finer mesh of k-points than the relaxations. Smearing is Gaussian, of 0.15 eV on a metal and otherwise 0.03, and energies are extrapolated to none. At each density, rigid molecules with extended chains were packed from random starts, the learned potential PET-MAD-S with D3 relaxed and varied the best of those, and DFT relaxed the lowest few. The free molecule is the lowest of up to four conformers, with its chain extended. A second search on the potential began from the lowest arrangements of the heads and their protons that it had found with ethyl tails.", "known_errors": "This kind of calculation missed our marks against measured monolayers, each of which was compared at its measured density, or else at the one with the lowest energy per molecule. For 33 layers the change of work function was off by 0.5 to 0.6 eV (69 to 87%, by the functional), mostly too negative, which is about as poor as guessing one value. Only 8 of those were measured from a clean face, and there rev-vdW-DF2 was off by 0.4 eV (56%). The tilts of 22 were off by 23° (109%), mostly too large. The thicknesses of 13 were off by 18%, and the densities of 18 by 19%, both mostly too small. The energies are unchecked. A second, harder search of 55 random layers found a packing over 0.1 eV lower for 3 of them, by up to 0.3 eV (16%). It moved their changes of work function, which depend strongly on the packing, by about 0.14 eV (12%) on average, and by up to 1.6 eV. Finer k-points moved 16 layers' energies by at most 0.02 eV (0.3% on average). The layer is a perfect crystal with at most three molecules in its cell, on a flat face. So small a cell can space the heads unevenly, which overstates a layer's crowding. A real layer has disordered chains, domains and pinholes, and may rebuild the face, as thiolates do on Cu, Ag and Au by binding adatoms. The search started from the stated form of the head, with acidic protons free to move, so another form may be lower. No barrier to forming the layer, or to its falling apart, was calculated. The energies leave out the entropy that a gas loses on binding, and any solvent, so they don't by themselves say which density forms. ", "face": {"name": "bare MgO(100)", "made": "The slab was cut from the bulk crystal, with 3 planes, of which the lowest is held. Its back is bare and relaxed. It keeps the lattice constants of r²SCAN+rVV10, and was relaxed again in each layer's own cell."}, "molecule": {"formula": "C₁₂H₂₆S", "smiles": "SCCCCCCCCCCCC", "R": "dodecyl"}, "equation": "R–SH → RS* + H*", "notation": "* marks what is on the face, and a negative energy is downhill from the clean face and the gas. The H* is on one of the face's anions. A tilt is from the face's normal, and the thickness runs from the clean face's highest atom to each molecule's highest, both other than H, and is averaged over the cell's molecules. The change of work function is that of the vacuum level over the face, against that under the slab. It leaves out band bending.", "layers": [{"molecules_per_nm²": 4.55, "area_per_molecule_Å²": 22.0, "molecules_in_the_cell": 2, "k_points": "3×3", "energy_of_the_equation_per_molecule_eV": {"rev-vdW-DF2": -1.46, "r²SCAN+rVV10": -1.59, "optB88-vdW": -1.93, "BEEF-vdW": -1.01}, "energy_per_area_in_rev-vdW-DF2_eV_per_nm²": -6.6, "change_of_work_function_eV": {"rev-vdW-DF2": 0.51, "r²SCAN+rVV10": 0.56, "optB88-vdW": 0.53, "BEEF-vdW": 0.58}, "tilt_of_each_tail_degrees": [39, 40], "thickness_Å": 14.7, "gauche_bonds_within_the_cell's_tails": 0, "each_molecule's_bonds_to_the_face_Å": ["S–Mg 2.93", "S–Mg 2.82, S–Mg 2.89"], "packings_relaxed_with_the_potential": 441, "DFT's_other_packings_above_it_eV_per_molecule": [0.02, 0.19], "notes_on_the_results": {"doubts": ["Protons moved as it relaxed. In each cell the molecules have given 1 to the face, where by the equation they give 2. The values are of the relaxed structure."]}}, {"molecules_per_nm²": 3.79, "area_per_molecule_Å²": 26.4, "molecules_in_the_cell": 1, "k_points": "3×4", "energy_of_the_equation_per_molecule_eV": {"rev-vdW-DF2": -1.41, "r²SCAN+rVV10": -1.47, "optB88-vdW": -1.89, "BEEF-vdW": -1.1}, "energy_per_area_in_rev-vdW-DF2_eV_per_nm²": -5.4, "change_of_work_function_eV": {"rev-vdW-DF2": -1.02, "r²SCAN+rVV10": -1.07, "optB88-vdW": -1.02, "BEEF-vdW": -1.01}, "tilt_of_each_tail_degrees": [48], "thickness_Å": 13.0, "gauche_bonds_within_the_cell's_tails": 0, "each_molecule's_bonds_to_the_face_Å": ["S–Mg 2.83"], "packings_relaxed_with_the_potential": 209, "DFT's_other_packings_above_it_eV_per_molecule": [0.08], "doubts": ["Some of these results are doubtful; see the notes after them."], "notes_on_the_results": {"doubts": ["Protons moved as it relaxed. In each cell the molecules have given none to the face, where by the equation they give 1. The values are of the relaxed structure."]}}, {"molecules_per_nm²": 3.25, "area_per_molecule_Å²": 30.8, "molecules_in_the_cell": 2, "k_points": "2×3", "energy_of_the_equation_per_molecule_eV": {"rev-vdW-DF2": -1.47, "r²SCAN+rVV10": -1.59, "optB88-vdW": -1.91, "BEEF-vdW": -1.05}, "energy_per_area_in_rev-vdW-DF2_eV_per_nm²": -4.8, "change_of_work_function_eV": {"rev-vdW-DF2": 0.48, "r²SCAN+rVV10": 0.52, "optB88-vdW": 0.49, "BEEF-vdW": 0.54}, "tilt_of_each_tail_degrees": [57, 55], "thickness_Å": 11.2, "gauche_bonds_within_the_cell's_tails": 0, "each_molecule's_bonds_to_the_face_Å": ["S–Mg 2.84, S–Mg 2.89", "S–Mg 2.77"], "packings_relaxed_with_the_potential": 407, "DFT's_other_packings_above_it_eV_per_molecule": [0.02, 0.1], "notes_on_the_results": {"doubts": ["Protons moved as it relaxed. In each cell the molecules have given 1 to the face, where by the equation they give 2. The values are of the relaxed structure."]}}], "between_the_densities": {"molecules_per_nm²_with_the_lowest_energy_per_molecule": {"rev-vdW-DF2": 3.25, "r²SCAN+rVV10": 4.55, "optB88-vdW": 4.55, "BEEF-vdW": 3.79}, "one_density_is_within_0.05_eV_of_the_lowest_in_every_method": true, "energy_of_each_added_molecule_eV": {"from 3.25 to 3.79 per nm²": {"rev-vdW-DF2": -1.1, "r²SCAN+rVV10": -0.7, "optB88-vdW": -1.8, "BEEF-vdW": -1.4}, "from 3.79 to 4.55 per nm²": {"rev-vdW-DF2": -1.7, "r²SCAN+rVV10": -2.2, "optB88-vdW": -2.1, "BEEF-vdW": -0.6}}, "note": "An added molecule's energy is a small difference between two layers, which magnifies their errors several times."}, "structure_of_one_layer": {"molecules_per_nm²": 4.55, "cell_Å": [[-5.933, 2.966, 0.0], [-2.966, -5.933, 0.0], [0.0, 0.0, 42.0]], "atoms_Å": ["Mg -5.95 -0.01 1.04 held", "O -4.47 -1.49 1.00 held", "Mg -4.47 -1.48 3.14", "O -5.95 -0.01 3.15", "Mg -5.95 -0.01 5.39", "O -4.48 -1.52 5.28", "Mg -0.02 -0.01 1.04 held", "O -4.47 1.48 1.00 held", "Mg -4.47 1.46 3.16", "O -0.02 0.00 3.16", "Mg 0.03 -0.08 5.34", "O -4.43 1.47 5.29", "Mg -2.98 -0.01 1.04 held", "O -1.50 -1.49 1.00 held", "Mg -1.48 -1.49 3.15", "O -2.98 -0.00 3.16", "Mg -3.05 -0.07 5.32", "O -1.49 -1.49 5.22", "Mg -5.95 -2.97 1.04 held", "O -4.47 -4.46 1.00 held", "Mg -4.47 -4.47 3.10", "O -5.95 -2.98 3.14", "Mg -6.00 -2.91 5.22", "O -4.46 -4.34 5.25", "Mg -2.98 -2.97 1.04 held", "O -7.43 -1.49 1.00 held", "Mg -7.44 -1.48 3.14", "O -3.00 -2.98 3.14", "Mg -2.92 -2.92 5.20", "O -7.47 -1.49 5.29", "S -5.48 -0.42 8.25", "C -5.14 1.05 9.28", "C -4.28 0.78 10.51", "C -4.04 2.06 11.32", "C -3.09 1.88 12.51", "C -2.86 3.18 13.29", "C -1.91 3.02 14.47", "C -1.69 4.32 15.25", "C -0.75 4.16 16.45", "C -0.53 5.45 17.23", "C 0.39 5.28 18.44", "C 0.60 6.57 19.24", "C 1.51 6.39 20.45", "H -6.14 1.44 9.56", "H -4.69 1.82 8.63", "H -3.31 0.35 10.19", "H -4.76 0.01 11.14", "H -3.64 2.85 10.65", "H -5.01 2.45 11.68", "H -3.50 1.11 13.19", "H -2.12 1.49 12.15", "H -2.46 3.95 12.60", "H -3.83 3.57 13.64", "H -0.94 2.63 14.12", "H -2.31 2.25 15.16", "H -2.66 4.72 15.60", "H -1.28 5.09 14.56", "H -1.16 3.39 17.13", "H 0.23 3.77 16.10", "H -1.50 5.85 17.57", "H -0.10 6.22 16.56", "H 1.38 4.90 18.11", "H -0.02 4.51 19.11", "H -0.38 6.96 19.56", "H 1.02 7.35 18.57", "H 2.50 6.01 20.15", "H 1.08 5.66 21.16", "H 1.66 7.34 20.99", "S -1.59 0.14 7.72", "C -1.39 1.76 8.59", "C -0.33 1.68 9.68", "C -0.10 3.01 10.40", "C 0.86 2.87 11.57", "C 1.09 4.17 12.34", "C 2.01 4.00 13.54", "C 2.23 5.29 14.33", "C 3.16 5.13 15.53", "C 3.38 6.42 16.31", "C 4.31 6.27 17.51", "C 4.53 7.58 18.27", "C 5.46 7.43 19.48", "H -2.35 2.08 9.01", "H -1.09 2.54 7.86", "H 0.62 1.32 9.25", "H -0.64 0.91 10.42", "H 0.28 3.76 9.68", "H -1.07 3.40 10.76", "H 0.48 2.10 12.27", "H 1.83 2.48 11.20", "H 1.50 4.94 11.66", "H 0.11 4.56 12.68", "H 2.99 3.61 13.20", "H 1.60 3.23 14.22", "H 1.25 5.68 14.67", "H 2.64 6.07 13.65", "H 2.75 4.35 16.21", "H 4.14 4.74 15.19", "H 2.40 6.81 16.65", "H 3.78 7.20 15.63", "H 5.28 5.88 17.17", "H 3.90 5.51 18.20", "H 3.55 7.98 18.60", "H 4.95 8.33 17.58", "H 6.44 7.04 19.18", "H 5.03 6.73 20.22", "H 5.62 8.40 19.98", "H -4.17 -0.67 7.98", "H -4.50 -4.74 6.22"]}, "run_times": ["rev-vdW-DF2 relaxation of a molecule in VASP, with the learned potential PET-MAD-S choosing the steps, 2 runs (39 atoms): 254 to 431 s each on 32 vCPUs (AMD EPYC).", "single points of a molecule in VASP, in rev-vdW-DF2, optB88-vdW, BEEF-vdW (39 atoms): 370 s on 32 vCPUs (AMD EPYC).", "single points of a molecule in VASP, in r²SCAN+rVV10 (39 atoms): 375 s on 32 vCPUs (AMD EPYC).", "search over packings with the learned potential PET-MAD-S and D3, 12 runs (48 to 120 atoms): 258 to 901 s each on 32 vCPUs (AMD EPYC, Intel Xeon).", "rev-vdW-DF2 relaxation in VASP, with the learned potential PET-MAD-S choosing the steps, 8 runs (57 to 120 atoms): 300 to 759 s each on 32 vCPUs (AMD EPYC, Intel Xeon).", "rev-vdW-DF2 relaxation in VASP, with the learned potential PET-MAD-S choosing the steps, 7 runs (18 to 42 atoms): 169 to 762 s each on 16 vCPUs (AMD EPYC).", "single points in VASP, in rev-vdW-DF2, optB88-vdW, BEEF-vdW, 3 runs (57 to 120 atoms): 321 to 458 s each on 32 vCPUs (AMD EPYC, Intel Xeon).", "single points in VASP, in r²SCAN+rVV10, 6 runs (18 to 120 atoms): 254 to 685 s each on 32 vCPUs (AMD EPYC, Intel Xeon).", "single points in VASP, in rev-vdW-DF2, with spin, 3 runs (57 to 120 atoms): 205 to 460 s each on 32 vCPUs (AMD EPYC, Intel Xeon).", "single points in VASP, in rev-vdW-DF2, optB88-vdW, BEEF-vdW, 3 runs (18 to 42 atoms): 394 to 588 s each on 16 vCPUs (AMD EPYC).", "search over packings with the learned potential PET-MAD-S and D3, 6 runs (27 to 57 atoms): 100 to 275 s each on 16 vCPUs (AMD EPYC, Intel Xeon)."]}